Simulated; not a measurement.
{"formula": "SrSnGe", "space_group": "P3m1", "property": "orbital make-up of the electronic states", "method": {"name": "r²SCAN, with Löwdin's projections of the states", "program": "our DFT code", "known_error": "In our tests on 61 crystals, our DFT code and VASP agreed within 0.05 eV on a centre and 1 point on a share nine times in ten, but another choice of orbitals often changes a share by 10 to 60% of itself, and typically moves a centre by 0.1 eV, or by 0.3 for an early metal's d and 0.7 for a metal's p."}, "notes": ["Our DFT code projects the states on free atoms' orbitals, made orthogonal by Löwdin's method, and our own script averages over energy, so counts and shares are approximate.", "A shell's centre is the mean energy of the middle 80% of its filled states, over all its element's atoms, and its marks are the means around their 10% and 90% points. Its count includes its share of the bonds, so a formally empty shell has one too.", "Energies are from the Fermi level, and states are counted down to −17 eV. A shell may have gaps between its marks, so its centre is a mean and needn't be a level. Weight in a distant band can pull a mark far out, and the centre too.", "Densities of states are of both spins, and are converged to about 5%, except beside narrow peaks and in dips. Those at the Fermi level are averaged over about 0.1 eV, so beside a steep edge they take in its tail.", "The rest of the states lies in shells that aren't named, such as most elements' outer s, or in no orbital, as between the atoms. Most metals' empty p shells aren't projected on, so their neighbours' counts and shares take in part of that weight.", "The empty d shell of Sr is projected on for the shares, and not for the counts.", "The d shell of Sr is wide enough to take in part of the neighbours' states, so its weight at the Fermi level can be too high.", "These states are calculated without spin–orbit coupling, which would split Sn 5p."], "caution": "The crystal's structure or ground state is in some doubt; see the notes after the results.", "values": {"filled_shells": {"Sn 5s": {"electrons_per_atom": 1.5, "centre_eV": -7.96, "lower_mark_eV": -10.8, "upper_mark_eV": -4.1}, "Sn 5p": {"electrons_per_atom": 2.9, "centre_eV": -3.25, "lower_mark_eV": -7.9, "upper_mark_eV": -1.5}, "Ge 4s": {"electrons_per_atom": 1.5, "centre_eV": -9.07, "lower_mark_eV": -11.0, "upper_mark_eV": -5.0}, "Ge 4p": {"electrons_per_atom": 3.2, "centre_eV": -3.21, "lower_mark_eV": -7.1, "upper_mark_eV": -1.5}}, "states_at_the_fermi_level_per_eV_per_atom": 0.059, "mean_states_per_eV_per_atom_in_ranges_from_the_fermi_level": {"−1.5 to 0 eV": 0.16, "−0.3 to 0 eV": 0.032, "0 to 0.3 eV": 0.12, "0 to 1.5 eV": 0.59}, "shares_at_the_fermi_level_percent": {"Ge 4p": 28, "Sr 4d": 18, "Sn 5p": 18, "Sn 5s": 11, "Ge 4s": 10, "the rest": 15}, "states_at_the_fermi_level_per_eV_per_atom_of_its_element": {"Sr 4d": 0.032, "Sn 5s": 0.02, "Sn 5p": 0.032, "Ge 4s": 0.017, "Ge 4p": 0.05}}, "structure": {"cell": {"a": 4.337, "c": 5.393}, "sites": [["Sr", "1a", 0, 0, 0], ["Sn", "1b", "1/3", "2/3", 0.4361], ["Ge", "1c", "2/3", "1/3", 0.6477]], "relaxed_in": "r²SCAN", "starting_structure": "a guess, made by putting other elements into another crystal's structure, and relaxing or resizing it with learned potentials"}, "ground_state": {"method": "r²SCAN", "program": "our DFT code", "energy_above_hull_meV_per_atom": 4, "magnetic_order": "none"}, "notes_on_the_results": {"notes": ["Within 1.5 eV of the Fermi level the density of states, per eV and atom and averaged over about 0.1 eV, is highest (1.05) at +0.95 eV. Within 1.5 eV of the Fermi level it is lowest (0.030) at −0.05 eV.", "The remaining notes are on the crystal's structure and ground state.", "The ground state's bands, in r²SCAN, touch or overlap only slightly, and that functional can close a real gap."]}, "run_times": {"this_property": ["Our DFT code, r²SCAN single point with density of states, 2 runs (3 atoms, 384 k-points, 3,888-point k-mesh for the density of states): 29 s each on 4 vCPUs (AMD EPYC).", "Of these, the runs added for the analysis of the shells (methods run: r²SCAN) used 1.9 vCPU-minutes.", "Of these, the runs added for the analysis of the Fermi level (methods run: r²SCAN) used 1.9 vCPU-minutes.", "A calculation may also rest on runs that weren't added for it."]}}